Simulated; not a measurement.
{"material": "Fddd RuGa₂(111) on R-3m NaHF₂(01-12)", "family": "junctions of semiconductors and insulators", "design": {"substrate": "NaHF2", "film": "RuGa2", "fit": 1}, "method": "One abrupt interface between two stoichiometric slabs in vacuum, at 0 K, with the film strained to the substrate. Indices are on the axes of each space group's standard setting. Each crystal was relaxed beforehand in r²SCAN+rVV10 in VASP. The learned potential PET-MAD ranked its faces and endings, and with D3 chose the arrangement, and but for magnetic metals and some other magnets set the film's thinning and inner displacements and each slab's far face, which DFT holds as they are. r²SCAN+rVV10 in our DFT code (PAW, 480 eV, dipole correction) relaxed up to 6 Å on each side of the interface, and the same atoms of each slab alone, for up to three pairs of endings. The values are those of the pair with the highest work of separation less the cost of its two cuts, which is the potential's less what the bare slabs gain in DFT. Band edges are those of the unstrained bulk crystals in HSE06, plus any spin–orbit shift from r²SCAN in VASP, lined up by the atoms' potentials in each slab's middle, and followed to the interface along any field there.", "check_against_measurements": {"summary": "The valence offsets were compared with published measurements on 103 pairs, whatever face was measured, and the conduction offsets on 40, many of them derived from measured gaps. They were 0.91 and 0.93 eV off (root mean square). Half of the valence offsets were within 0.38 eV, but 19 missed by over 1 eV, and the worst by 3.9 eV. Sorted afterwards, those with a face that is said to be made neutral by a partly filled plane, or with a warning of a field, did no better than predicting no change, and those with a gap of over 6 eV were about 1.2 eV off. The work and the dipole are unchecked. About a fifth of the library was added after this comparison: most of its magnets, ordered alloys and semimetals, every crystal of over 24 atoms, and those with Pr, Nd or a noble gas.", "properties": {"valence offset": {"bar": "missed, with a mean error in a change of 0.92 eV, against a bar of 0.35 and 1.76 for predicting no change", "least_change_taken_as_resolved": "0.95 eV"}, "conduction offset": {"bar": "missed, with a mean error in a change of 0.70 eV, against a bar of 0.35 and 1.42 for predicting no change", "least_change_taken_as_resolved": "0.95 eV"}}}, "known_limit": "Our DFT code often warns that a k-mesh, which is shifted off Γ, lacks the crystal's symmetry. For 107 bulk crystals with that warning, the HSE06 gaps were within 0.1 eV of VASP's. Its effect on the slabs is untested.", "warnings": ["Nothing tests how far the two crystals would react in time, or whether this interface could be grown. Other faces, endings or oxygen contents can give very different values."], "caution": "Some of these results are doubtful; see the notes after them.", "substrate": {"formula": "NaHF2", "space_group": "R-3m", "lattice_lengths_A": [3.359, 3.359, 13.72], "face": "(01-12)", "cells_in_the_ending": 1, "outer_planes_before_relaxing": "F, NaH at 0.4 Å, F at 0.9 Å, F at 2.7 Å", "on_the_relaxed_bare_face": "each element's outermost atom lies at a depth of 0.0 Å for F, 0.4 Å for H and 0.5 Å for Na", "hse06_gap_eV": 9.41, "r2scan_rvv10_gap_without_spin_orbit_coupling_eV": 7.84, "spin_orbit_coupling_included": false, "bare_ionisation_energy_eV": 9.85, "bare_electron_affinity_eV": 0.44}, "film": {"formula": "RuGa2", "space_group": "Fddd", "lattice_lengths_A": [4.714, 8.158, 8.668], "face": "(111)", "cells_in_the_ending": 1, "outer_planes_before_relaxing": "Ga, RuGa at 1.1 Å, RuGa at 2.3 Å", "on_the_relaxed_bare_face": "each element's outermost atom lies at a depth of 0.0 Å for Ga and 1.1 Å for Ru", "note": "The lattice lengths are the unstrained crystal's, and the bare levels the strained film's.", "hse06_gap_eV": 0.59, "r2scan_rvv10_gap_without_spin_orbit_coupling_eV": 0.28, "spin_orbit_coupling_included": true, "bare_ionisation_energy_eV": 4.36, "bare_electron_affinity_eV": 3.77}, "fit": "3 cells of RuGa₂(111) on 4 of NaHF₂(01-12), with [01-1] along [20-2-1], in 66.7 Å² and 220 atoms; the film is strained by +3.7% and −4.9% in the plane and +0.5% along its normal", "values": {"valence_offset_eV": 6.3, "conduction_offset_eV": -2.52, "work_of_separation_J_per_m2": 0.32, "shortest_distance_across_A": 2.55, "interface_dipole_eV": 0.81, "alignment": "straddling (type I), with the lower conduction edge in RuGa₂ and the higher valence edge in RuGa₂"}, "standard_errors": {}, "definitions": {"valence_offset_eV": "The film's valence edge less the substrate's.", "conduction_offset_eV": "The film's conduction edge less the substrate's.", "work_of_separation_J_per_m2": "The energy to part the interface into two relaxed slabs, with the film still strained.", "shortest_distance_across_A": "The shortest distance between an atom of the substrate and one of the film.", "interface_dipole_eV": "How far joining raises the film's levels against the substrate's, from where a common vacuum level puts them."}, "search": ["the learned potential PET-MAD, with D3's dispersion, relaxed 32 placings, and has a work of separation of 0.44 J/m² for this one", "NaHF₂ ends, before relaxing and in one cell of its face, in F, NaH at 0.4 Å, F at 0.9 Å, F at 2.7 Å", "RuGa₂ ends, before relaxing and in one cell of its face, in Ga, RuGa at 1.1 Å, RuGa at 2.3 Å"], "other_endings": [], "bonding": "shortest distance across 2.55 Å (Ga–F, the film's atom first); contacts within 1.17 times their covalent radii and 0.7 Å of both atoms' shortest: Ga–Na 4.5 per nm² at 3.14–3.36 Å", "structure": {"cell_A": [[3.359, 4.968, 0.0], [-10.077, 4.968, 0.0], [0.0, 0.0, 53.76]], "symbols": "F Na H F F Na H F F Na H F F Na H F F Na H F F Na H F F Na H F F Na H F F Na H F F Na H F F Na H F F Na H F F Na H F F Na H F F Na H F F Na H F F Na H F F Na H F F Na H F F Na H F F Na H F F Na H F F Na H F F Na H F F Na H F F Na H F F Na H F F Na H F Ga Ga Ru Ru Ga Ga Ga Ga Ru Ru Ga Ga Ga Ga Ru Ru Ga Ga Ga Ga Ru Ru Ga Ga Ga Ga Ru Ru Ga Ga Ga Ga Ru Ru Ga Ga Ga Ga Ru Ru Ga Ga Ga Ga Ru Ru Ga Ga Ga Ga Ru Ru Ga Ga Ga Ga Ru Ru Ga Ga Ga Ga Ru Ru Ga Ga Ga Ga Ru Ru Ga Ga Ga Ga Ru Ru Ga Ga Ga Ga Ru Ru Ga Ga Ga Ga Ru Ru Ga Ga Ga Ga Ru Ru Ga Ga Ga Ga Ru Ru Ga Ga Ga Ga Ru Ru Ga Ga", "substrate_atoms": 112, "positions_from_the_learned_potential_A": [[-5.04, 6.55, 6.57], [-3.36, 7.92, 7.01], [-5.04, 5.53, 6.93], [-8.4, 4.42, 7.34], [-3.36, 7.75, 9.25], [-8.4, 4.23, 9.65], [-3.36, 6.71, 9.69], [-3.36, 5.66, 10.12], [-5.04, 8.92, 11.93], [-3.36, 5.39, 12.37], [-5.04, 7.88, 12.37], [-5.04, 6.83, 12.82], [-3.36, 5.09, 14.61], [-5.04, 6.53, 15.05], [-6.72, 4.04, 15.05], [-6.72, 7.97, 15.5], [-5.04, 6.23, 17.29], [-3.36, 7.66, 17.73], [-5.04, 5.18, 17.73], [-5.04, 9.1, 18.17], [-3.32, 7.43, 20.02], [-5.05, 8.84, 20.43], [-3.32, 6.43, 20.52], [-6.78, 5.34, 21.04], [-5.1, 8.45, 22.69], [-6.77, 4.89, 23.31], [-5.09, 7.39, 23.14], [-5.1, 6.38, 23.61], [-1.68, 6.55, 6.57], [-3.36, 2.96, 7.01], [-1.68, 5.53, 6.93], [-5.04, 4.42, 7.34], [-3.36, 2.78, 9.25], [-5.04, 4.23, 9.65], [-3.36, 1.74, 9.69], [-0.0, 5.66, 10.12], [-5.04, 3.95, 11.93], [-0.0, 5.39, 12.37], [-5.04, 2.91, 12.37], [-1.68, 6.83, 12.82], [-0.0, 5.09, 14.61], [-1.68, 6.53, 15.05], [-3.36, 4.04, 15.05], [-3.36, 7.97, 15.5], [-1.68, 6.23, 17.29], [-3.36, 2.7, 17.73], [-1.68, 5.18, 17.73], [-5.04, 4.13, 18.17], [-3.36, 2.46, 20.02], [-5.03, 4.0, 20.4], [0.03, 6.42, 20.46], [-3.32, 5.39, 21.01], [-4.97, 3.57, 22.6], [-3.29, 5.03, 23.29], [-4.98, 2.62, 23.09], [-1.64, 6.6, 23.77], [-8.4, 6.55, 6.57], [-6.72, 7.92, 7.01], [-8.4, 5.53, 6.93], [1.68, 4.42, 7.34], [-6.72, 7.75, 9.25], [1.68, 4.23, 9.65], [-6.72, 6.71, 9.69], [-6.72, 5.66, 10.12], [1.68, 3.95, 11.93], [-6.72, 5.39, 12.37], [1.68, 2.91, 12.37], [-8.4, 6.83, 12.82], [-6.72, 5.09, 14.61], [-8.4, 6.53, 15.05], [-6.72, 9.01, 15.05], [0.0, 3.0, 15.5], [-8.4, 6.23, 17.29], [-6.72, 7.66, 17.73], [-8.4, 5.18, 17.73], [1.68, 4.13, 18.17], [-6.72, 7.36, 20.02], [1.67, 3.84, 20.41], [-6.75, 6.36, 20.54], [-0.04, 0.33, 20.94], [1.64, 3.36, 22.78], [-0.03, 0.03, 23.14], [1.64, 2.5, 23.34], [-8.44, 6.3, 23.96], [-1.68, 1.58, 6.57], [-0.0, 2.96, 7.01], [1.68, 5.53, 6.93], [-1.68, 4.42, 7.34], [-0.0, 2.78, 9.25], [-1.68, 4.23, 9.65], [-0.0, 1.74, 9.69], [-0.0, 0.69, 10.12], [-1.68, 3.95, 11.93], [-0.0, 0.42, 12.37], [-1.68, 2.91, 12.37], [-1.68, 1.86, 12.82], [-0.0, 0.12, 14.61], [-1.68, 1.56, 15.05], [-0.0, 4.04, 15.05], [-3.36, 3.0, 15.5], [-1.68, 1.26, 17.29], [-0.0, 2.7, 17.73], [1.68, 5.18, 17.73], [-1.68, 4.13, 18.17], [-0.03, 2.4, 20.02], [-1.67, 3.94, 20.42], [-0.04, 1.39, 20.47], [0.05, 5.34, 20.92], [-1.62, 3.62, 22.68], [0.02, 5.12, 23.13], [-1.63, 2.56, 23.09], [-1.62, 1.51, 23.52], [0.51, 6.07, 47.19], [-0.83, 3.34, 46.46], [-1.73, 5.77, 46.09], [-2.89, 2.76, 45.07], [0.49, 5.07, 44.85], [-1.76, 7.17, 43.95], [-1.76, 4.53, 43.63], [-2.89, 1.6, 42.7], [0.49, 3.95, 42.37], [-1.75, 5.99, 41.47], [-1.73, 3.37, 41.19], [0.5, 5.39, 40.25], [-3.98, 2.76, 39.92], [-1.76, 4.77, 38.98], [-1.74, 2.16, 38.69], [0.5, 4.18, 37.76], [-0.61, 6.53, 37.47], [-1.74, 3.59, 36.54], [-1.74, 0.95, 36.21], [0.48, 2.97, 35.27], [-0.62, 5.32, 34.98], [-1.74, 2.38, 34.05], [1.63, 4.73, 33.76], [-0.62, 6.75, 32.82], [-0.62, 4.12, 32.5], [-1.75, 1.16, 31.56], [1.62, 3.52, 31.27], [-0.61, 5.55, 30.38], [-0.59, 2.94, 30.04], [1.65, 4.95, 29.1], [-2.83, 2.32, 28.8], [-0.61, 4.44, 27.88], [-1.72, 6.72, 27.7], [1.61, 3.76, 26.67], [0.74, 6.17, 26.28], [-0.65, 3.32, 25.61], [-3.97, 6.07, 47.19], [-5.31, 3.34, 46.46], [-6.21, 5.77, 46.09], [-4.01, 7.73, 45.07], [-3.98, 5.07, 44.85], [-6.24, 7.17, 43.95], [-6.24, 4.53, 43.63], [-4.01, 6.57, 42.7], [-3.99, 3.95, 42.37], [-6.22, 5.99, 41.47], [-6.21, 3.37, 41.19], [-3.98, 5.39, 40.25], [-5.1, 7.72, 39.92], [-6.24, 4.77, 38.98], [-2.86, 7.12, 38.69], [-3.98, 4.18, 37.76], [-5.09, 6.53, 37.47], [-6.22, 3.59, 36.54], [-2.86, 5.92, 36.21], [-4.0, 2.97, 35.27], [-5.1, 5.32, 34.98], [-2.86, 7.35, 34.05], [-2.85, 4.73, 33.76], [-5.09, 6.75, 32.82], [-5.1, 4.12, 32.5], [-2.87, 6.13, 31.56], [-2.86, 3.52, 31.27], [-5.09, 5.55, 30.38], [-5.08, 2.95, 30.04], [-2.86, 4.94, 29.12], [-3.97, 7.29, 28.8], [-5.1, 4.42, 27.83], [-6.19, 6.73, 27.65], [-2.89, 3.73, 26.67], [-3.8, 6.16, 26.32], [-5.09, 3.13, 25.56], [-8.45, 6.07, 47.19], [-6.43, 8.31, 46.46], [-0.61, 0.81, 46.09], [1.59, 2.76, 45.07], [-8.46, 5.07, 44.85], [-0.64, 2.2, 43.95], [2.72, 4.53, 43.63], [-8.49, 6.57, 42.7], [-5.11, 8.92, 42.37], [-0.63, 1.02, 41.47], [-7.33, 8.34, 41.19], [-8.46, 5.39, 40.25], [0.49, 2.76, 39.92], [2.72, 4.77, 38.98], [-7.34, 7.12, 38.69], [-8.46, 4.18, 37.76], [0.51, 1.57, 37.47], [-7.34, 8.55, 36.54], [-7.34, 5.92, 36.21], [-5.12, 7.94, 35.27], [-9.58, 5.32, 34.98], [-7.34, 7.35, 34.05], [-7.32, 4.73, 33.76], [0.5, 1.78, 32.82], [-6.22, 9.08, 32.5], [-7.35, 6.13, 31.56], [-3.98, 8.48, 31.27], [-9.56, 5.55, 30.37], [-6.21, 7.91, 30.02], [-7.32, 4.95, 29.11], [-8.43, 7.28, 28.76], [-6.19, 9.44, 27.83], [-0.59, 1.78, 27.66], [-7.33, 3.72, 26.67], [-8.22, 6.19, 26.13], [-6.18, 8.23, 25.6]], "relaxed_positions_A": [[-5.04, 6.55, 6.57], [-3.36, 7.92, 7.01], [-5.04, 5.53, 6.93], [-8.4, 4.42, 7.34], [-3.36, 7.75, 9.25], [-8.4, 4.23, 9.65], [-3.36, 6.71, 9.69], [-3.36, 5.66, 10.12], [-5.04, 8.92, 11.93], [-3.36, 5.39, 12.37], [-5.04, 7.88, 12.37], [-5.04, 6.83, 12.82], [-3.36, 5.09, 14.61], [-5.04, 6.53, 15.05], [-6.72, 4.04, 15.05], [-6.72, 7.97, 15.5], [-5.04, 6.23, 17.29], [-3.36, 7.66, 17.73], [-5.04, 5.18, 17.73], [-5.04, 9.1, 18.17], [-3.34, 7.38, 19.99], [-5.04, 8.79, 20.43], [-3.34, 6.35, 20.46], [-6.76, 5.29, 20.97], [-5.08, 8.46, 22.67], [-6.77, 4.92, 23.23], [-5.06, 7.37, 23.12], [-5.06, 6.36, 23.56], [-1.68, 6.55, 6.57], [-3.36, 2.96, 7.01], [-1.68, 5.53, 6.93], [-5.04, 4.42, 7.34], [-3.36, 2.78, 9.25], [-5.04, 4.23, 9.65], [-3.36, 1.74, 9.69], [-0.0, 5.66, 10.12], [-5.04, 3.95, 11.93], [0.0, 5.39, 12.37], [-5.04, 2.91, 12.37], [-1.68, 6.83, 12.82], [0.0, 5.09, 14.61], [-1.68, 6.53, 15.05], [-3.36, 4.04, 15.05], [-3.36, 7.97, 15.5], [-1.68, 6.23, 17.29], [-3.36, 2.7, 17.73], [-1.68, 5.18, 17.73], [-5.04, 4.13, 18.17], [-3.37, 2.42, 19.99], [-5.04, 3.9, 20.43], [0.02, 6.35, 20.4], [-3.35, 5.31, 20.92], [-5.03, 3.56, 22.67], [-3.31, 4.97, 23.18], [-5.01, 2.46, 23.06], [-1.63, 6.42, 23.51], [-8.4, 6.55, 6.57], [-6.72, 7.92, 7.01], [-8.4, 5.53, 6.93], [1.68, 4.42, 7.34], [-6.72, 7.75, 9.25], [1.68, 4.23, 9.65], [-6.72, 6.71, 9.69], [-6.72, 5.66, 10.12], [1.68, 3.95, 11.93], [-6.72, 5.39, 12.37], [1.68, 2.91, 12.37], [-8.4, 6.83, 12.82], [-6.72, 5.09, 14.61], [-8.4, 6.53, 15.05], [-6.72, 9.01, 15.05], [0.0, 3.0, 15.5], [-8.4, 6.23, 17.29], [-6.72, 7.66, 17.73], [-8.4, 5.18, 17.73], [1.68, 4.13, 18.17], [-6.71, 7.33, 19.98], [1.68, 3.8, 20.41], [-6.74, 6.31, 20.48], [-0.02, 0.29, 20.87], [1.67, 3.43, 22.69], [-0.02, 0.01, 23.09], [1.66, 2.46, 23.22], [-8.44, 6.37, 23.75], [-1.68, 1.58, 6.57], [-0.0, 2.96, 7.01], [1.68, 5.53, 6.93], [-1.68, 4.42, 7.34], [-0.0, 2.78, 9.25], [-1.68, 4.23, 9.65], [-0.0, 1.74, 9.69], [-0.0, 0.69, 10.12], [-1.68, 3.95, 11.93], [0.0, 0.42, 12.37], [-1.68, 2.91, 12.37], [-1.68, 1.86, 12.82], [0.0, 0.12, 14.61], [-1.68, 1.56, 15.05], [0.0, 4.04, 15.05], [-3.36, 3.0, 15.5], [-1.68, 1.26, 17.29], [0.0, 2.7, 17.73], [1.68, 5.18, 17.73], [-1.68, 4.13, 18.17], [-0.02, 2.38, 19.98], [-1.68, 3.87, 20.4], [-0.03, 1.34, 20.42], [0.04, 5.28, 20.82], [-1.63, 3.57, 22.63], [0.04, 5.01, 23.03], [-1.66, 2.48, 23.03], [-1.66, 1.45, 23.43], [0.54, 6.11, 47.32], [-0.8, 3.38, 46.6], [-1.7, 5.81, 46.22], [-2.86, 2.8, 45.2], [0.53, 5.11, 44.99], [-1.73, 7.21, 44.08], [-1.72, 4.57, 43.76], [-2.85, 1.64, 42.83], [0.52, 3.99, 42.5], [-1.71, 6.03, 41.6], [-1.7, 3.41, 41.32], [0.53, 5.43, 40.38], [-3.95, 2.8, 40.05], [-1.73, 4.81, 39.11], [-1.71, 2.2, 38.82], [0.53, 4.22, 37.89], [-0.58, 6.58, 37.6], [-1.7, 3.63, 36.67], [-1.71, 0.99, 36.34], [0.52, 3.01, 35.4], [-0.59, 5.36, 35.11], [-1.71, 2.42, 34.18], [1.67, 4.77, 33.89], [-0.58, 6.79, 32.96], [-0.59, 4.16, 32.63], [-1.72, 1.21, 31.69], [1.65, 3.56, 31.4], [-0.59, 5.59, 30.5], [-0.57, 2.98, 30.16], [1.65, 4.98, 29.24], [-2.83, 2.34, 28.91], [-0.61, 4.5, 27.99], [-1.72, 6.78, 27.79], [1.59, 3.79, 26.78], [0.71, 6.21, 26.36], [-0.67, 3.36, 25.7], [-3.94, 6.11, 47.32], [-5.28, 3.38, 46.6], [-6.17, 5.81, 46.22], [-3.98, 7.77, 45.2], [-3.95, 5.11, 44.99], [-6.21, 7.21, 44.08], [-6.2, 4.57, 43.76], [-3.97, 6.61, 42.83], [-3.96, 3.99, 42.5], [-6.19, 6.03, 41.6], [-6.18, 3.41, 41.32], [-3.95, 5.43, 40.38], [-5.07, 7.76, 40.05], [-6.2, 4.81, 39.11], [-2.83, 7.16, 38.82], [-3.95, 4.22, 37.89], [-5.05, 6.58, 37.6], [-6.18, 3.63, 36.67], [-2.83, 5.96, 36.34], [-3.96, 3.01, 35.4], [-5.07, 5.36, 35.11], [-2.83, 7.39, 34.18], [-2.81, 4.77, 33.89], [-5.06, 6.79, 32.96], [-5.07, 4.16, 32.63], [-2.84, 6.17, 31.69], [-2.82, 3.56, 31.4], [-5.07, 5.59, 30.5], [-5.05, 2.99, 30.16], [-2.84, 4.98, 29.24], [-3.96, 7.31, 28.92], [-5.1, 4.5, 27.98], [-6.2, 6.78, 27.77], [-2.9, 3.78, 26.79], [-3.79, 6.21, 26.37], [-5.13, 3.32, 25.68], [-8.42, 6.11, 47.32], [-6.4, 8.35, 46.6], [-0.58, 0.85, 46.22], [1.62, 2.8, 45.2], [-8.43, 5.11, 44.99], [-0.61, 2.24, 44.08], [2.75, 4.57, 43.76], [-8.45, 6.61, 42.83], [-5.08, 8.96, 42.5], [-0.59, 1.06, 41.6], [-7.3, 8.38, 41.32], [-8.43, 5.43, 40.38], [0.53, 2.8, 40.05], [2.75, 4.81, 39.11], [-7.31, 7.16, 38.82], [-8.43, 4.22, 37.89], [0.54, 1.61, 37.6], [-7.3, 8.59, 36.67], [-7.31, 5.96, 36.34], [-5.08, 7.98, 35.4], [-9.55, 5.36, 35.11], [-7.31, 7.39, 34.18], [-7.29, 4.77, 33.89], [0.54, 1.82, 32.96], [-6.19, 9.13, 32.63], [-7.32, 6.17, 31.69], [-3.94, 8.53, 31.4], [-9.55, 5.59, 30.5], [-6.18, 7.96, 30.15], [-7.32, 4.98, 29.24], [-8.43, 7.31, 28.89], [-6.2, 9.48, 27.96], [-0.59, 1.82, 27.77], [-7.36, 3.78, 26.79], [-8.24, 6.21, 26.29], [-6.21, 8.28, 25.7]], "largest_force_eV_per_A": 0.063}, "notes_on_the_results": {"warnings": ["Alone, the slab of RuGa₂ has states deep in its gap, as a face that isn't fully reconstructed does. Its bare levels, the dipole and the work may therefore be far from a real surface's, and so may the line-up where the crystals hardly bond.", "The joined cell has next to no gap in r²SCAN, so the offsets depend on how the states there are filled."]}, "run_times": ["structure search with the learned potential PET-MAD and D3 (220 atoms): 822 s on 16 vCPUs (AMD EPYC).", "r²SCAN+rVV10 potentials and edges of a bulk crystal in our DFT code, 2 runs (4 to 6 atoms): 4 to 5 s each on 16 vCPUs (AMD EPYC).", "HSE06 band edges of a bulk crystal in our DFT code, 2 runs (4 to 6 atoms): 9 to 21 s each on 16 vCPUs (AMD EPYC, Intel Xeon).", "r²SCAN+rVV10 relaxation of a slab in our DFT code, 3 runs (108 to 220 atoms): 89 to 1,522 s each on 16 vCPUs (AMD EPYC).", "r²SCAN+rVV10 single point of a slab in our DFT code, 3 runs (108 to 220 atoms): 72 to 268 s each on 16 vCPUs (AMD EPYC, Intel Xeon)."]}